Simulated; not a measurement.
{"formula": "Cs3Nb5O14", "space_group": "P31m", "property": "orbital make-up of the electronic states", "method": {"name": "r²SCAN, with Löwdin's projections of the states", "program": "our DFT code", "known_error": "In our tests on 61 crystals, our DFT code and VASP agreed within 0.05 eV on a centre and 1 point on a share nine times in ten, but another choice of orbitals often changes a share by 10 to 60% of itself, and typically moves a centre by 0.1 eV, or by 0.3 for an early metal's d and 0.7 for a metal's p."}, "notes": ["Our DFT code projects the states on free atoms' orbitals, made orthogonal by Löwdin's method, and our own script averages over energy, so counts and shares are approximate.", "A shell's centre is the mean energy of the middle 80% of its filled states, over all its element's atoms, and its marks are the means around their 10% and 90% points. Its count includes its share of the bonds, so a formally empty shell has one too.", "What a shell has below the lowest energy that is counted, as in the 2s bands of N, O and F, is left out, so its count can be short.", "Energies are from the valence-band top, and states are counted down to −12 eV, or −17 for Cs 5p. A shell may have gaps between its marks, so its centre is a mean and needn't be a level. Weight in a distant band can pull a mark far out, and the centre too.", "The shares of the highest filled and the lowest empty state are means over any states that are degenerate with them. Those within 0.3 eV can differ, since a flatter band nearby can outweigh that state.", "The rest of the states lies in shells that aren't named, such as most elements' outer s, or in no orbital, as between the atoms. Most metals' empty p shells aren't projected on, so their neighbours' counts and shares take in part of that weight.", "The empty d shell of Cs isn't projected on, so the other atoms' shares take in part of that weight.", "These states are calculated without spin–orbit coupling, which would split Cs 5p.", "The remaining notes are on the crystal's structure and ground state.", "In a wide-gap oxide of Ti, V, Nb, Ta, Mo or W, the gap in r²SCAN is typically 0 to 15% below the measured edge of absorption, by our tests."], "values": {"filled_shells": {"Cs 5p": {"electrons_per_atom": 6.0, "centre_eV": -5.54, "lower_mark_eV": -5.7, "upper_mark_eV": -4.6}, "Nb 4d": {"electrons_per_atom": 2.6, "centre_eV": -2.73, "lower_mark_eV": -4.0, "upper_mark_eV": -1.3}, "O 2p": {"electrons_per_atom": 4.8, "centre_eV": -1.53, "lower_mark_eV": -3.6, "upper_mark_eV": -0.3}}, "shares_within_0.3_eV_of_the_valence_band_top_percent": {"O 2p": 96, "Nb 4d": 2, "the rest": 3}, "shares_within_0.3_eV_of_the_conduction_band_bottom_percent": {"Nb 4d": 80, "O 2p": 14, "the rest": 5}, "shares_of_the_highest_filled_state_percent": {"O 2p": 96, "Nb 4d": 2, "the rest": 2}, "shares_of_the_lowest_empty_state_percent": {"Nb 4d": 82, "O 2p": 12, "the rest": 6}}, "structure": {"cell": {"a": 9.326, "c": 5.644}, "sites": [["Cs", "3c", 0.3807, 0, 0], ["Nb", "2b", "1/3", "2/3", 0.4864], ["Nb", "3c", 0.7704, 0, 0.5029], ["O", "2b", "1/3", "2/3", 0.7988], ["O", "3c", 0.1689, 0, 0.4458], ["O", "3c", 0.7447, 0, 0.8082], ["O", "6d", 0.1674, 0.7089, 0.3798]], "relaxed_in": "r²SCAN", "starting_structure": "a guess, made by putting other elements into a known structure and scaling its cell"}, "ground_state": {"method": "r²SCAN", "program": "our DFT code", "energy_above_hull_meV_per_atom": 68, "magnetic_order": "none"}, "notes_on_the_results": {"notes": ["The highest energy at which Cs 5p holds most of the states is −5.41 eV, and the next band begins 1.20 eV above that."]}, "run_times": {"this_property": ["Our DFT code, r²SCAN single point with density of states (22 atoms, 45 k-points, 490-point k-mesh for the density of states): 48 s on 16 vCPUs (Intel Xeon)."]}}